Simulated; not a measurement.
{"formula": "CaLaIr2Zn", "space_group": "Imm2", "property": "plasma frequency and Fermi velocity", "method": {"name": "r²SCAN", "program": "The DFT code and BoltzTraP2 26.3.1", "known_error": "In our tests on 28 metals, its plasma frequencies missed the measured ones by 13% in the median and were mostly too high, most of all in the magnets Fe and FeSn, at 1.7 and 2.6 times the measured."}, "notes": ["BoltzTraP2 interpolated the bands from 298 irreducible k-points. The sums over the Fermi surface are at 300 K, without spin–orbit coupling. The plasma frequency is Drude's, unscreened. All electrons are taken to have one mean free path λ, which isn't calculated. Correlations that make electrons heavier are left out."], "values": {"plasma_frequency_eV": 3.35, "rms_fermi_velocity_1e5_m_per_s": 4.82, "resistivity_times_mean_free_path_1e-16_ohm_m2": 22.1, "lowest_plasma_frequency_eV": 2.98, "highest_plasma_frequency_eV": 3.77, "resistivity_times_mean_free_path_along_best_axis_1e-16_ohm_m2": 16.9, "resistivity_times_mean_free_path_along_worst_axis_1e-16_ohm_m2": 27.9}, "structure": {"cell": {"a": 4.188, "b": 5.788, "c": 8.695}, "sites": [["Ca", "2a", 0, 0, 0], ["La", "2a", 0, 0, 0.409], ["Ir", "4d", 0, 0.2722, 0.7037], ["Zn", "2b", 0, 0.5, 0.2128]], "relaxed_in": "r²SCAN", "starting_structure": "a guess, made by putting other elements into another crystal's structure, and relaxing or resizing it with learned potentials"}, "ground_state": {"method": "r²SCAN", "program": "dft", "energy_above_hull_meV_per_atom": 0, "magnetic_order": "none"}, "notes_on_the_results": {"notes": ["The plasma frequency is 3.77 eV along a, 3.24 along b and 2.98 along c, with a root mean square of 3.35. On their own k-mesh, these sums have 0.39 states per eV and atom at the Fermi level.", "The resistivity times λ is 16.9 × 10⁻¹⁶ Ω m² along a, 24.4 along b and 27.9 along c, with a harmonic mean of 22.1."]}, "run_times": {"this_property": ["r²SCAN single point with band energies, 3 runs (5 atoms, 576 k-points): from 27 s (bands at 136 k-points) to 38 s (bands at 298 k-points) on 4 vCPUs (AMD EPYC), summing to 1.7 min.", "BoltzTraP2, band interpolation and Boltzmann transport, 2 runs (5 atoms, 4 bands): 4 s (136 irreducible k-points) and 5 s (298 irreducible k-points) on 4 vCPUs (AMD EPYC).", "Together these used 7.4 vCPU-minutes."]}}